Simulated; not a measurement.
{"material": "amorphous Sb₂₄Ge₁₆Se₆₀", "family": "chalcogenide glasses", "design": {"Ge": 16, "As": 0, "Sb": 24, "Si": 0, "Ga": 0, "chalcogens": {"Se": 100}}, "nominal_atomic_percent": {"Sb": 24, "Ge": 16, "Se": 60.0}, "method": "One small cell of this glass, which a learned potential quenched from the melt. r²SCAN-D3 in the DFT code relaxed the atoms without spin, in a cell whose volume the potential had set, and HSE06 was run on the result. A gap lies between a cell's highest filled and lowest empty levels at Γ. The gap without tail states leaves about four orbitals per hundred atoms out of each band. The formation energy is from the elements' crystals, with no correction. The quench is many orders of magnitude faster than any real melt's, and the glass has no hydrogen or pores, so a deposited film may be denser or lighter. This composition may crystallise or unmix when it is really melted. In tests r²SCAN-D3 lowered the potential's resting cells by 20 to 75 meV/atom, so the potential's structures are approximate.", "check_against_measurements": "None of these values has been checked against measurements.", "atoms_in_the_cell": {"Ge": 13, "Sb": 20, "Se": 50}, "shows_crystalline_order": false, "formation_energy_ev_per_atom": -0.194, "r2scan_gap_ev": 1.432, "r2scan_gap_without_tail_states_ev": 1.709, "hse06_gap_ev": 1.819, "hse06_gap_without_tail_states_ev": 2.135, "relaxation": {"converged": true, "steps": 48, "energy_change_ev": -4.403, "largest_force_left_ev_per_angstrom": 0.051}, "structure_from_the_learned_potential": {"cubic_cell_side_angstrom": 13.682, "positions_angstrom": {"Ge": [[6.628, 9.294, 0.403], [10.501, 0.638, 0.703], [3.026, 13.469, 4.509], [10.558, 12.032, 9.196], [5.545, 3.541, 2.368], [2.396, 12.863, 8.094], [0.091, 12.815, 2.616], [6.49, 6.94, 2.558], [3.964, 7.341, 8.596], [3.219, 9.423, 5.808], [1.348, 3.48, 10.394], [2.264, 11.7, 11.549], [0.25, 6.324, 10.083]], "Sb": [[8.019, 3.026, 12.628], [10.827, 4.437, 10.014], [2.379, 6.502, 3.866], [12.683, 9.865, 11.574], [6.256, 10.66, 3.842], [8.621, 1.228, 9.408], [12.895, 6.817, 0.845], [12.421, 4.566, 3.982], [7.155, 12.373, 12.929], [10.164, 1.38, 6.108], [4.184, 1.955, 8.063], [12.353, 12.116, 5.551], [8.077, 5.986, 7.349], [1.301, 1.4, 13.243], [1.918, 2.798, 2.933], [4.993, 5.961, 5.111], [3.158, 8.211, 11.777], [8.617, 9.597, 7.239], [7.876, 0.542, 2.952], [9.51, 7.409, 13.186]], "Se": [[4.973, 9.152, 7.38], [8.814, 7.647, 5.487], [5.944, 1.408, 1.344], [12.71, 10.817, 3.307], [11.664, 6.92, 10.39], [1.146, 5.259, 12.008], [1.247, 4.332, 5.023], [5.438, 12.875, 4.861], [11.476, 9.081, 0.19], [13.681, 1.666, 11.023], [4.008, 9.363, 3.585], [1.734, 1.366, 7.422], [7.66, 9.941, 12.071], [1.685, 8.185, 9.398], [10.388, 4.777, 7.456], [4.207, 10.461, 11.036], [2.413, 12.504, 2.297], [5.069, 6.901, 10.621], [8.33, 7.86, 9.126], [5.192, 7.443, 0.498], [8.426, 4.985, 10.915], [2.0, 11.526, 6.068], [1.475, 7.861, 5.897], [3.481, 4.426, 1.52], [0.419, 4.557, 8.491], [7.506, 4.819, 1.967], [3.935, 5.307, 7.418], [13.253, 0.655, 4.363], [7.713, 1.646, 7.009], [12.846, 13.523, 0.488], [9.795, 12.663, 5.164], [5.233, 3.401, 4.721], [5.57, 11.307, 1.184], [10.219, 1.63, 12.242], [10.786, 5.362, 0.489], [12.505, 7.091, 3.398], [9.885, 2.157, 2.381], [3.296, 13.608, 12.461], [9.069, 12.414, 1.156], [0.979, 10.533, 13.175], [8.194, 12.333, 9.25], [0.846, 11.973, 9.648], [3.631, 2.946, 10.413], [6.544, 1.641, 10.964], [13.436, 3.665, 1.745], [8.437, 8.473, 1.825], [11.477, 0.445, 8.284], [11.219, 12.012, 11.486], [11.133, 10.072, 7.966], [4.624, 13.136, 8.779]]}}, "structure_relaxed_by_dft": {"cubic_cell_side_angstrom": 13.682, "positions_angstrom": {"Ge": [[7.264, 9.696, 0.567], [10.407, 0.113, 2.775], [3.06, 13.663, 4.617], [10.916, 11.991, 9.173], [5.4, 3.815, 2.339], [2.517, 12.796, 8.172], [0.183, 12.881, 2.553], [6.355, 7.236, 2.244], [4.759, 6.85, 8.593], [2.616, 9.509, 5.627], [1.319, 3.629, 10.613], [2.654, 11.311, 11.537], [0.572, 6.825, 9.807]], "Sb": [[7.473, 3.04, 12.503], [11.491, 4.269, 9.049], [2.071, 6.725, 3.864], [12.914, 9.424, 11.506], [5.441, 10.038, 3.577], [8.937, 1.265, 9.495], [12.8, 6.447, 0.685], [12.279, 4.189, 3.766], [7.414, 13.15, 13.427], [10.262, 1.838, 5.981], [4.296, 1.958, 8.375], [12.34, 12.22, 5.623], [7.506, 6.825, 8.189], [1.408, 1.176, 13.306], [2.057, 3.032, 2.751], [4.701, 6.108, 5.182], [3.956, 7.916, 11.88], [8.421, 10.207, 7.249], [6.813, 0.787, 3.66], [9.711, 6.564, 11.842]], "Se": [[4.733, 9.025, 6.399], [8.281, 7.923, 5.975], [5.499, 1.575, 1.504], [12.774, 10.933, 3.257], [11.054, 6.801, 9.552], [1.213, 5.603, 11.922], [1.115, 4.355, 4.869], [5.289, 12.468, 4.809], [11.488, 8.666, 13.537], [13.633, 1.819, 11.241], [2.858, 9.573, 3.258], [1.819, 1.306, 7.688], [8.726, 10.943, 12.901], [2.749, 8.038, 9.33], [10.805, 4.594, 6.614], [4.776, 10.323, 11.133], [2.521, 12.891, 2.332], [5.529, 6.177, 10.777], [7.707, 9.053, 9.467], [6.466, 7.615, 13.415], [8.629, 4.416, 10.658], [1.841, 11.787, 6.042], [0.941, 7.9, 5.944], [3.457, 4.813, 1.365], [0.49, 4.537, 8.519], [7.401, 4.997, 2.125], [3.692, 5.111, 7.342], [13.264, 0.736, 4.315], [7.948, 1.889, 7.162], [13.096, 13.408, 0.375], [9.839, 12.782, 5.058], [4.734, 3.438, 4.563], [5.246, 10.866, 1.064], [9.326, 1.248, 13.077], [11.124, 4.866, 13.15], [11.66, 6.58, 3.068], [9.455, 2.378, 3.473], [3.356, 13.378, 12.379], [8.092, 12.664, 2.273], [1.285, 10.038, 13.024], [8.589, 12.368, 9.576], [1.168, 11.626, 9.683], [3.611, 3.098, 10.643], [6.538, 1.427, 10.658], [13.489, 3.527, 1.464], [8.396, 8.699, 2.39], [11.838, 0.239, 8.217], [11.729, 11.723, 11.399], [11.045, 10.082, 7.748], [4.771, 13.02, 8.651]]}}, "run_times": ["a learned potential's quench at 0.5 K/ps in LAMMPS, 4 melts to a run, 4 runs (400 atoms): 6,350 to 7,367 s each on 4 vCPUs (AMD EPYC).", "a learned potential's quench of 6 small cells in LAMMPS (82 atoms): 264 s on 4 vCPUs (AMD EPYC).", "r²SCAN-D3 relaxation, 6 runs (78 to 83 atoms): 270 to 661 s each on 16 vCPUs (AMD EPYC).", "r²SCAN-D3 single point, 6 runs (78 to 83 atoms): 14 to 33 s each on 16 vCPUs (AMD EPYC, Intel Xeon).", "HSE06 single point, 6 runs (78 to 83 atoms): 27 to 56 s each on 16 vCPUs (AMD EPYC, Intel Xeon)."]}